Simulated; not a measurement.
{"formula": "KGdSiSe4", "space_group": "P2_1", "property": "magnetic ordering temperature, exchange couplings and magnons", "method": {"name": "r²SCAN+rVV10 fit to collinear orders' energies, with a classical Monte Carlo", "program": "The DFT code and UppASD 6.0.2", "known_error": "Our tests had too few crystals with such spins to give its error."}, "notes": ["These values belong to the calculated collinear order, which may well not be the real one, and another order would have others.", "The couplings are from the energies of collinear orders, with the relaxed crystal held. 15 runs were made, in cells of up to 28 atoms. The k-meshes have 12 to 24 points.", "The model leaves out anisotropy, which can hold a collinear order against a small gain.", "The Curie–Weiss temperature is much rougher than an ordering temperature, and can have the wrong sign where couplings compete.", "A coupling's neighbours are the number of such pairs that an atom of its first site has, on average.", "With the same couplings, quantum spins S would have mean-field and Curie–Weiss temperatures (S + 1)/S times as large as these classical ones.", "The model leaves out the spins' dipolar energy, which matters where they order at a few kelvin.", "The remaining notes are on the crystal's structure and ground state.", "The gap in r²SCAN+rVV10 is typically 20 to 30% too narrow, by our tests.", "r²SCAN+rVV10 can choose the wrong magnetic order, or give one to a crystal that really has none."], "caution": "Some of these results are doubtful; see the notes after them.", "values": {"neel_temperature_K": null, "mean_field_temperature_K": null, "curie_weiss_temperature_K": -0.46, "model_keeps_the_order": false, "magnon_bandwidth_meV": null, "mean_spins_with_what_they_induce_μB": {"Gd": 7.0}, "chief_couplings": [{"pair": "Gd–Gd", "distance_Å": 4.54, "neighbours": 2, "spins": "opposed", "J_meV": -0.04}, {"pair": "Gd–Gd", "distance_Å": 5.27, "neighbours": 2, "spins": "opposed", "J_meV": -0.03}, {"pair": "Gd–Gd", "distance_Å": 6.67, "neighbours": 2, "spins": "parallel", "J_meV": 0.05}, {"pair": "Gd–Gd", "distance_Å": 6.92, "neighbours": 2, "spins": "parallel", "J_meV": -0.04}]}, "structure": {"cell": {"a": 6.667, "b": 6.923, "c": 8.813, "beta": 107.99}, "sites": [["K", "2a", 0.2427, 0, 0.4376], ["Gd", "2a", 0.2689, 0.0116, 0.9478], ["Si", "2a", 0.2826, 0.4757, 0.1798], ["Se", "2a", 0.0783, 0.4225, 0.9249], ["Se", "2a", 0.0857, 0.4749, 0.345], ["Se", "2a", 0.47, 0.738, 0.7708], ["Se", "2a", 0.4855, 0.746, 0.2126]], "relaxed_in": "r²SCAN+rVV10", "starting_structure": "a guess, made by putting other elements into another crystal's structure, and relaxing or resizing it with learned potentials"}, "ground_state": {"method": "r²SCAN+rVV10", "program": "dft", "energy_above_hull_meV_per_atom": 0, "magnetic_order": "antiferromagnetic", "kind_of_order_is_decided_in_this_method": false}, "notes_on_the_results": {"notes": ["They are fitted to E = −Σ J e·e over pairs of unit vectors, so a positive J favours parallel spins. There are 6 couplings, out to 8.8 Å, which take in those of longer bonds. Of the couplings, 2 are too small to tell from none, and taken as none. The fit misses the energies by 0.01 meV per spin, where those energies span 0.19 meV per spin.", "All of one atom's couplings add up to: Gd +0.15 meV. In such a sum each counts as positive where it favours this order. In the model, parallel spins lie 0.14 meV per spin above this order, with the structure held.", "Cooled in UppASD, the model ends in a spiral or canted state, 0.03 meV per spin below this order. That gain is 28.2% of the cooled state's energy. In that state the Gd–Gd pairs at 4.54 Å that are opposed in this order have a mean cosine of −0.38, and the Gd–Gd pairs at 6.92 Å that are parallel in this order have a mean cosine of −0.71.", "In a classical Monte Carlo (UppASD) the cooled state orders at 0.34 K, against 0.82 K in mean field. Since that state isn't the collinear order that was calculated, neither of its temperatures is given as a value. In one direction its order has next to no stiffness, since its layers or chains are hardly coupled or since couplings cancel, and a lone layer or chain of such spins never quite orders. So the Monte Carlo's figure is only an estimate: the temperature at which the order spreads across the finite sample that was simulated, or across one of its layers. Whether and where the real crystal orders would depend on its anisotropy and on quantum fluctuations, which are left out.", "The remaining notes are on the crystal's structure and ground state.", "The magnetic order is undecided, since the lowest states are too close to rank with confidence."]}, "run_times": {"this_property": ["r²SCAN+rVV10 single point, 14 runs (spin-polarised): from 13 s to 31 s (both of those: 28 atoms, 12 k-points) on 16 vCPUs (Intel Xeon), summing to 5.0 min.", "r²SCAN+rVV10 single point (14 atoms, 24 k-points, spin-polarised): 36 s on 4 vCPUs (Intel Xeon).", "UppASD, classical Heisenberg Monte Carlo temperature scan with the model's ground state (2 spins and 8 couplings per cell, supercells of some thousands of spins): 53 s on 16 vCPUs (AMD EPYC).", "Together these used 97 vCPU-minutes."]}}